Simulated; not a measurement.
{"material": "amorphous Si₆₀Al₃₂Y₈ oxynitride with 10% N", "family": "silicate, aluminate and oxynitride glasses", "design": {"Al": 32, "Mg": 0, "Sr": 0, "La": 0, "Y": 8, "Sc": 0, "Ta": 0, "Ti": 0, "nitrogen": 10}, "nominal_atomic_percent": {"Si": 22.11, "Al": 11.79, "Y": 2.95, "O": 56.84, "N": 6.32}, "method": "One small cell of this glass, which a learned potential quenched from the melt. r²SCAN in the DFT code relaxed the atoms without spin, in a cell whose volume the potential had set, and HSE06 was run on the result. A gap lies between a cell's highest filled and lowest empty levels at Γ, so tail and defect states count. The formation energy is from the elements' crystals and O₂ and N₂ molecules, with no correction. The quench is many orders of magnitude faster than any real melt's, and the glass has no hydrogen or pores, so a deposited film may be denser or lighter. This composition may crystallise, unmix or lose nitrogen when it is really melted.", "check_against_measurements": "None of these values has been checked against measurements.", "atoms_in_the_cell": {"Al": 9, "N": 5, "O": 45, "Si": 18, "Y": 2}, "shows_crystalline_order": false, "formation_energy_ev_per_atom": -2.803, "r2scan_gap_ev": 2.898, "hse06_gap_ev": 3.868, "relaxation": {"converged": true, "steps": 8, "energy_change_ev": -0.114, "largest_force_left_ev_per_angstrom": 0.036}, "structure_from_the_learned_potential": {"cubic_cell_side_angstrom": 10.188, "positions_angstrom": {"Al": [[8.074, 4.047, 7.636], [9.193, 4.544, 4.853], [7.89, 4.378, 0.437], [4.126, 3.198, 1.712], [7.668, 9.691, 6.043], [2.01, 3.949, 9.764], [9.065, 8.956, 8.891], [0.646, 9.28, 2.438], [1.382, 1.48, 8.07]], "N": [[1.314, 0.254, 3.878], [4.187, 9.766, 5.229], [8.037, 0.147, 9.789], [4.498, 4.611, 7.752], [2.796, 3.859, 5.551]], "O": [[2.285, 3.106, 8.172], [8.435, 5.667, 1.464], [9.327, 0.175, 2.107], [6.705, 8.693, 5.032], [10.181, 7.675, 2.167], [9.158, 6.343, 5.189], [7.798, 3.809, 3.999], [0.455, 8.54, 5.661], [2.647, 0.603, 8.976], [3.713, 7.013, 1.533], [1.607, 9.811, 1.079], [2.811, 8.198, 9.536], [1.32, 2.861, 0.661], [5.57, 4.646, 5.176], [6.58, 0.339, 1.976], [10.017, 1.851, 8.747], [8.849, 4.843, 9.088], [7.479, 2.5, 8.471], [2.741, 3.157, 2.851], [4.728, 1.709, 0.757], [6.96, 5.349, 7.298], [0.54, 9.338, 8.837], [4.319, 1.971, 6.945], [4.938, 6.631, 9.546], [9.015, 0.324, 5.33], [2.457, 8.342, 3.408], [1.184, 5.463, 9.614], [6.284, 0.411, 6.814], [6.247, 4.363, 10.022], [9.19, 3.802, 6.405], [5.059, 7.052, 6.354], [5.481, 3.666, 2.683], [0.07, 6.614, 7.531], [8.527, 8.484, 7.18], [8.516, 2.718, 0.675], [4.915, 9.216, 0.445], [7.764, 8.305, 1.381], [4.736, 7.392, 3.845], [5.774, 2.023, 4.72], [3.927, 0.23, 2.706], [2.589, 5.696, 3.531], [0.516, 4.007, 3.888], [1.218, 0.85, 6.479], [9.3, 7.306, 9.807], [3.724, 4.238, 0.191]], "Si": [[5.193, 8.206, 5.175], [8.629, 1.784, 9.496], [4.111, 7.766, 0.176], [6.205, 3.549, 4.124], [2.978, 9.847, 3.913], [5.088, 1.004, 5.782], [5.015, 0.277, 1.538], [10.026, 5.996, 8.984], [4.901, 4.996, 9.41], [3.363, 7.013, 3.092], [5.527, 5.471, 6.582], [9.628, 7.424, 6.267], [0.425, 0.009, 5.384], [3.407, 3.474, 6.972], [2.209, 4.176, 4.073], [1.893, 9.545, 9.703], [8.929, 7.171, 1.323], [7.953, 9.933, 1.321]], "Y": [[0.483, 2.234, 2.373], [5.571, 1.363, 8.801]]}}, "structure_relaxed_by_dft": {"cubic_cell_side_angstrom": 10.188, "positions_angstrom": {"Al": [[8.119, 4.057, 7.607], [9.201, 4.547, 4.864], [7.901, 4.384, 0.411], [4.104, 3.188, 1.724], [7.687, 9.695, 6.03], [2.007, 3.941, 9.772], [9.075, 8.952, 8.876], [0.646, 9.258, 2.449], [1.388, 1.48, 8.074]], "N": [[1.313, 0.262, 3.883], [4.202, 9.76, 5.217], [8.054, 0.152, 9.786], [4.495, 4.63, 7.75], [2.724, 3.823, 5.557]], "O": [[2.296, 3.107, 8.184], [8.432, 5.658, 1.465], [9.32, 0.164, 2.1], [6.722, 8.71, 5.005], [10.164, 7.66, 2.187], [9.162, 6.345, 5.195], [7.777, 3.826, 4.03], [0.463, 8.541, 5.668], [2.649, 0.607, 9.0], [3.648, 7.014, 1.539], [1.602, 9.788, 1.083], [2.796, 8.192, 9.51], [1.341, 2.796, 0.625], [5.535, 4.647, 5.173], [6.571, 0.33, 1.981], [9.999, 1.853, 8.704], [8.869, 4.84, 9.079], [7.477, 2.512, 8.459], [2.71, 3.156, 2.849], [4.72, 1.694, 0.752], [6.981, 5.327, 7.258], [0.533, 9.381, 8.849], [4.333, 1.982, 6.942], [4.928, 6.639, 9.576], [9.039, 0.351, 5.357], [2.451, 8.334, 3.443], [1.185, 5.459, 9.64], [6.285, 0.416, 6.809], [6.25, 4.381, 10.01], [9.245, 3.783, 6.399], [5.106, 7.055, 6.345], [5.462, 3.658, 2.686], [0.091, 6.619, 7.539], [8.534, 8.493, 7.174], [8.534, 2.725, 0.653], [4.878, 9.203, 0.482], [7.758, 8.301, 1.372], [4.752, 7.393, 3.836], [5.764, 2.023, 4.719], [3.912, 0.247, 2.714], [2.611, 5.685, 3.556], [0.501, 4.012, 3.866], [1.269, 0.826, 6.493], [9.314, 7.311, 9.817], [3.726, 4.241, 0.194]], "Si": [[5.213, 8.206, 5.162], [8.63, 1.792, 9.475], [4.073, 7.764, 0.187], [6.189, 3.56, 4.126], [2.97, 9.841, 3.926], [5.09, 1.004, 5.776], [5.005, 0.273, 1.55], [10.04, 6.002, 8.991], [4.896, 5.009, 9.412], [3.358, 7.01, 3.116], [5.544, 5.473, 6.57], [9.652, 7.414, 6.268], [0.444, 0.01, 5.406], [3.382, 3.501, 6.97], [2.179, 4.175, 4.072], [1.893, 9.544, 9.704], [8.921, 7.167, 1.329], [7.946, 9.926, 1.32]], "Y": [[0.49, 2.227, 2.36], [5.549, 1.419, 8.773]]}}, "run_times": ["a learned potential's quench at 7 K/ps in LAMMPS, 4 melts to a run, 4 runs (399 atoms): 3,030 to 3,105 s each on 4 vCPUs (AMD EPYC).", "a learned potential's quench of 6 small cells in LAMMPS (79 atoms): 215 s on 4 vCPUs (AMD EPYC).", "r²SCAN relaxation, 6 runs (79 to 81 atoms): 35 to 114 s each on 16 vCPUs (Intel Xeon).", "r²SCAN single point, 6 runs (79 to 81 atoms): 6 to 15 s each on 16 vCPUs (Intel Xeon).", "HSE06 single point, 6 runs (79 to 81 atoms): 18 to 27 s each on 16 vCPUs (Intel Xeon)."]}